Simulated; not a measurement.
{"formula": "MgRhGa4", "space_group": "Pmma", "property": "Bader charges", "method": {"name": "r²SCAN, with Bader's analysis of the density", "program": "our DFT code", "known_error": "In our tests on over 100 crystals, our DFT code's and VASP's mean charges of an element differed by 0.01 e in the median, and by about 0.3 e at most, in perchlorates, where our DFT code's match a calculation with all the electrons."}, "notes": ["Sites are numbered by element in the order of the structure's list, and are given only where an element's atoms differ by 0.05 e or more.", "A Bader charge is not an oxidation state: in a salt it's usually smaller, and in an alloy it also counts how the atoms share the space.", "Our own script averages the atoms' charges, and gives any maximum of the density on a bond between two like atoms of a non-metal or metalloid to those atoms.", "Electrons between the atoms, as in an electride, count as an atom's unless the density has a maximum there."], "values": {"mean_charges_e": {"Mg": 1.57, "Rh": -1.3, "Ga": -0.07}, "charges_of_unlike_sites_e": {"Ga1": 0.24, "Ga2": -0.32, "Ga3": -0.1}, "mean_basin_volumes_Å3": {"Mg": 7.0, "Rh": 20.6, "Ga": 18.4}}, "structure": {"cell": {"a": 8.029, "b": 3.818, "c": 6.61}, "sites": [["Mg", "2e", 0.25, 0, 0.4052], ["Rh", "2e", 0.25, 0, 0.8026], ["Ga", "2a", 0, 0, 0], ["Ga", "2f", 0.25, 0.5, 0.0783], ["Ga", "4j", 0.0559, 0.5, 0.6827]], "relaxed_in": "r²SCAN", "starting_structure": "a guess, made by putting other elements into a known structure and scaling its cell"}, "ground_state": {"method": "r²SCAN", "program": "our DFT code", "energy_above_hull_meV_per_atom": 31, "magnetic_order": "none"}, "run_times": {"this_property": ["Our DFT code, r²SCAN single point with Bader charges (12 atoms, 440 k-points): 55 s on 4 vCPUs (AMD EPYC)."]}}